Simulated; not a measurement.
{"series": "Adsorption of CFx on a free monolayer of MoS₂", "what_changes": "the number of F", "about": "These values are gathered from the members' own records, and the series may have further members that aren't given here. A pair of members is compared in the methods that have both. The methods disagree on it if two put it in opposite orders, each by more than any stated margin, and it's otherwise too close to tell if one is within that margin. Signs are counted likewise. A percentage is null where the mean size is within the margin. Agreement between methods doesn't show that they're right.", "quantities": [{"quantity": "adsorption energy, in eV", "methods_and_checks": ["Plane-wave PAW DFT, with one adsorbate in a periodic slab's cell. A learned potential proposed the poses, r²SCAN+rVV10 relaxed the best, and the other functionals took its lowest structure, which they relaxed again on metals and left as it was elsewhere, so another form may be lower in them. Each value is for the lowest structure found in which the adsorbate stays whole, counted from the clean slab and the free adsorbate, and is negative for binding. A member that reacted in every start, or in effect in its lowest structure, is missing. Reactions weren't searched for and no barrier was calculated, so a member with no remark on a lower product may be only metastable too. Members can also differ in their cell, as each one's coverage shows, and unlike surfaces in their slab's thickness and in how fully they're ended."], "members": [{"member": "CF", "note": "0.7 per nm²; C bonded to the surface's S at 1.85 Å; its class is unchecked against measurements", "r²SCAN+rVV10": -0.62, "rev-vdW-DF2": -0.65, "RPBE-D3": -0.57, "HSE06-D3": -0.49, "ωB97M-V": 0.0}, {"member": "CF2", "note": "0.7 per nm²; no bond to the surface; its class is unchecked against measurements", "r²SCAN+rVV10": -0.18, "rev-vdW-DF2": -0.16, "RPBE-D3": -0.13, "HSE06-D3": -0.18, "ωB97M-V": -0.16}, {"member": "CF3", "note": "0.7 per nm²; no bond to the surface; its class is unchecked against measurements", "r²SCAN+rVV10": -0.25, "rev-vdW-DF2": -0.22, "RPBE-D3": -0.18, "HSE06-D3": -0.22, "ωB97M-V": -0.24}], "agreement": {"margin": 0.05, "all methods": {"on_each_member's_sign": {"agree": 2, "disagree": 0, "too_close_to_tell": 1}, "on_each_pair's_order": {"agree": 0, "disagree": 2, "too_close_to_tell": 1}}, "rev-vdW-DF2 against r²SCAN+rVV10": {"on_each_member's_sign": {"agree": 3, "disagree": 0}, "on_each_pair's_order": {"agree": 3, "disagree": 0}, "mean_difference": 0.00667, "mean_absolute_difference_as_percent_of_the_mean_size": 7.6, "mean_absolute_difference_in_changes_between_members_as_percent_of_their_mean_size": 13.6}, "RPBE-D3 against r²SCAN+rVV10": {"on_each_member's_sign": {"agree": 3, "disagree": 0}, "on_each_pair's_order": {"agree": 2, "disagree": 0, "too_close_to_tell": 1}, "mean_difference": 0.0567, "mean_absolute_difference_as_percent_of_the_mean_size": 16.2, "mean_absolute_difference_in_changes_between_members_as_percent_of_their_mean_size": 4.5}, "HSE06-D3 against r²SCAN+rVV10": {"on_each_member's_sign": {"agree": 3, "disagree": 0}, "on_each_pair's_order": {"agree": 2, "disagree": 0, "too_close_to_tell": 1}, "mean_difference": 0.0533, "mean_absolute_difference_as_percent_of_the_mean_size": 15.2, "mean_absolute_difference_in_changes_between_members_as_percent_of_their_mean_size": 29.5}, "ωB97M-V against r²SCAN+rVV10": {"on_each_member's_sign": {"agree": 2, "disagree": 0, "too_close_to_tell": 1}, "on_each_pair's_order": {"agree": 1, "disagree": 2}, "mean_difference": 0.217, "mean_absolute_difference_as_percent_of_the_mean_size": 61.9, "mean_absolute_difference_in_changes_between_members_as_percent_of_their_mean_size": 138.6}}}]}